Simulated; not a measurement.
{"series": "Adsorption of compounds of W on aminated monoclinic HfO₂(001), with 3.8 bridging NH₂ and 3.8 bridging OH per nm²", "what_changes": "the ligands", "about": "These values are gathered from the members' own records, and the series may have further members that aren't given here. A pair of members is compared in the methods that have both. The methods disagree on it if two put it in opposite orders, each by more than any stated margin, and it's otherwise too close to tell if one is within that margin. Signs are counted likewise. A percentage is null where the mean size is within the margin. Agreement between methods doesn't show that they're right.", "quantities": [{"quantity": "adsorption energy, in eV", "methods_and_checks": ["Plane-wave PAW DFT, with one adsorbate in a periodic slab's cell. A learned potential proposed the poses, r²SCAN+rVV10 relaxed the best, and the other functionals took its lowest structure, which they relaxed again on metals and left as it was elsewhere, so another form may be lower in them. Each value is for the lowest structure found in which the adsorbate stays whole, counted from the clean slab and the free adsorbate, and is negative for binding. A member that reacted in every start, or in effect in its lowest structure, is missing. Reactions weren't searched for and no barrier was calculated, so a member with no remark on a lower product may be only metastable too. Members can also differ in their cell, as each one's coverage shows, and unlike surfaces in their slab's thickness and in how fully they're ended."], "members": [{"member": "WCl5", "note": "0.9 per nm²; W bonded to the surface's O at 1.95 Å, hydrogen-bonded, with 1 W–Cl bond much stretched; counted from a metastable form of the clean slab; its class is unchecked against measurements; its own record has a doubt", "r²SCAN+rVV10": -2.06, "rev-vdW-DF2": -1.64, "RPBE-D3": -1.45, "HSE06-D3": -2.34, "ωB97M-V": -2.31}, {"member": "WF6", "note": "0.9 per nm²; W bonded to the surface's O at 1.89 Å, hydrogen-bonded; counted from a metastable form of the clean slab; the search also met a lower product of a reaction, at -2.06 eV in r²SCAN+rVV10; its class is unchecked against measurements", "r²SCAN+rVV10": -1.41, "rev-vdW-DF2": -0.85, "RPBE-D3": -0.51, "HSE06-D3": -1.29, "ωB97M-V": -1.42}, {"member": "W(CO)6", "note": "0.9 per nm²; O partly bonded to the surface's Hf at 3.04 Å; counted from a metastable form of the clean slab; the search also met a lower product of a reaction, at -1.03 eV in r²SCAN+rVV10; its class is unchecked against measurements", "r²SCAN+rVV10": -0.65, "rev-vdW-DF2": -0.44, "RPBE-D3": -0.56, "HSE06-D3": -0.78, "ωB97M-V": -0.72}], "agreement": {"margin": 0.05, "all methods": {"on_each_member's_sign": {"agree": 3, "disagree": 0}, "on_each_pair's_order": {"agree": 2, "disagree": 0, "too_close_to_tell": 1}}, "rev-vdW-DF2 against r²SCAN+rVV10": {"on_each_member's_sign": {"agree": 3, "disagree": 0}, "on_each_pair's_order": {"agree": 3, "disagree": 0}, "mean_difference": 0.397, "mean_absolute_difference_as_percent_of_the_mean_size": 28.9, "mean_absolute_difference_in_changes_between_members_as_percent_of_their_mean_size": 24.8}, "RPBE-D3 against r²SCAN+rVV10": {"on_each_member's_sign": {"agree": 3, "disagree": 0}, "on_each_pair's_order": {"agree": 2, "disagree": 0, "too_close_to_tell": 1}, "mean_difference": 0.533, "mean_absolute_difference_as_percent_of_the_mean_size": 38.8, "mean_absolute_difference_in_changes_between_members_as_percent_of_their_mean_size": 57.4}, "HSE06-D3 against r²SCAN+rVV10": {"on_each_member's_sign": {"agree": 3, "disagree": 0}, "on_each_pair's_order": {"agree": 3, "disagree": 0}, "mean_difference": -0.0967, "mean_absolute_difference_as_percent_of_the_mean_size": 12.9, "mean_absolute_difference_in_changes_between_members_as_percent_of_their_mean_size": 28.4}, "ωB97M-V against r²SCAN+rVV10": {"on_each_member's_sign": {"agree": 3, "disagree": 0}, "on_each_pair's_order": {"agree": 3, "disagree": 0}, "mean_difference": -0.11, "mean_absolute_difference_as_percent_of_the_mean_size": 8.0, "mean_absolute_difference_in_changes_between_members_as_percent_of_their_mean_size": 17.0}}}]}